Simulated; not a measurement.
{"formula": "Sr2InSe4", "space_group": "P-1", "property": "effective masses", "method": {"name": "r²SCAN+rVV10 without spin–orbit coupling or phonons, as the bare bands' conductivity masses, averaged over each edge's carriers at 300 K", "program": "The DFT code and BoltzTraP2 26.3.1", "known_error": "In our tests against HSE06 with spin–orbit coupling, r²SCAN's mean masses were 8% off for the electrons of 12 semiconductors and 13% off for the holes of nine, which were mostly too light."}, "notes": ["A carrier's mass is the harmonic mean over directions.", "The distance to the next band is the least at one k-point, among the states within 0.1 eV of the edge.", "Coordinates of k are in the reciprocal axes of the conventional cell.", "The remaining notes are on the crystal's structure and ground state.", "The gap in r²SCAN+rVV10 is typically 20 to 30% too narrow, by our tests."], "values": {"electron_mass_mₑ": 0.64, "electron_masses_by_direction_mₑ": {"along a": 0.23, "at 20° from [01−1]": 6.9, "at 5° from [011]": 9.9}, "electron_density_of_states_mass_mₑ": 2.2, "effective_density_of_conduction_states_at_300_K_per_cm3": 8.1e+19, "conduction_bottom_at": "zone-boundary point k = (0.5, 0, 0)", "distance_to_the_next_conduction_band_eV": 0.0, "hole_mass_mₑ": 2.7, "hole_masses_by_direction_mₑ": {"at 6° from b": 1.3, "at 5° from a": 3.0, "normal to the ab plane": 31}, "hole_density_of_states_mass_mₑ": 4.2, "effective_density_of_valence_states_at_300_K_per_cm3": 2.1e+20, "valence_top_at": "zone-boundary point k = (0.5, 0, −0.5)", "distance_to_the_next_valence_band_eV": 0.0}, "structure": {"cell": {"a": 6.192, "b": 10.099, "c": 13.153, "alpha": 104.54, "beta": 90.32, "gamma": 90.75}, "sites": [["Sr", "2i", 0.2405, 0.0825, 0.3712], ["Sr", "2i", 0.2538, 0.6222, 0.4786], ["Sr", "2i", 0.2555, 0.4353, 0.1103], ["Sr", "2i", 0.2587, 0.8866, 0.8473], ["In", "2i", 0.1583, 0.8027, 0.105], ["In", "2i", 0.323, 0.2079, 0.698], ["Se", "2i", 0.0567, 0.3605, 0.31], ["Se", "2i", 0.2629, 0.2121, 0.8918], ["Se", "2i", 0.2422, 0.3311, 0.5583], ["Se", "2i", 0.2437, 0.0514, 0.1146], ["Se", "2i", 0.2449, 0.616, 0.9414], ["Se", "2i", 0.2596, 0.9477, 0.609], ["Se", "2i", 0.2513, 0.7466, 0.2824], ["Se", "2i", 0.4445, 0.3608, 0.3083]], "relaxed_in": "r²SCAN+rVV10", "starting_structure": "a guess, made by putting other elements into a known structure and scaling its cell"}, "ground_state": {"method": "r²SCAN+rVV10", "program": "dft", "energy_above_hull_meV_per_atom": 48, "magnetic_order": "none"}, "notes_on_the_results": {"notes": ["The valence band comes within 0.02 eV of its top at the zone-boundary point k = (0.5, 0, 0) too."]}, "run_times": {"this_property": ["r²SCAN+rVV10 single point with band energies, 7 runs (28 atoms, 12 k-points): from 16 s (bands at 1 k-point) to 7.7 min (bands at 266 k-points) on 16 vCPUs, summing to 24 min.", "BoltzTraP2, band interpolation and Boltzmann transport (28 atoms, 6 bands, 790 irreducible k-points): 24 s on 4 vCPUs (AMD EPYC).", "Together these used 6.4 vCPU-hours."]}}